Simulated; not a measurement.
{"property": "local vibrational modes of a defect", "host": "bixbyite Sc₂O₃", "formula": "Sc2O3", "defect": "Mg on a site of Sc paired with N on a site of O", "symbol": "Mg_Sc–N_O", "charge": "+1", "space_group_of_the_host": "Ia-3", "series": ["Local modes of N on a site of O paired with another defect, in bixbyite Sc₂O₃", "Local modes of Mg_Sc–N_O in bixbyite Sc₂O₃, by charge", "Local modes of Mg_Sc–N_O(+1) across hosts"], "method": "Every value is calculated by DFT, and not measured, in the plane-wave PAW program VASP 6.6.1, and is in the meta-GGA r²SCAN unless it's under another method's name. The cell has 80 sites, on the lattice of r²SCAN in our DFT code, with one mean-value k-point, a cutoff of 500 eV and the PAW files Mg, N_GW_new, O_GW_new and Sc_sv_GW. Its charge has a uniform background, and its forces no correction for that. Each run began with a rough one in PBEsol, from neutral atoms, whose mismatch in charge can set off a BRMIX warning there. The form and spin that it starts from were the lowest at this charge in HSE06, in a search of many sites, shapes and spins in our DFT code, on an earlier build, in which this charge is stable for some Fermi levels. That leaves out states whose carrier spreads into the host's bands. Such a search misses a lower form in about 4% of cases. r²SCAN relaxed that start, and moved each light atom (N#2 and Mg#1) by ±0.02 Å along three axes. The other force constants began as the perfect supercell's in r²SCAN, with guessed springs for new bonds. Those that a local mode needs were then calculated, by further moves along it, until at least 95% of it lay along calculated moves. That analysis is by our own code. To compare methods, the screened hybrid HSE06 and the GGAs PBEsol and RPBE were each set to relax the defect in that cell, and to move it there along the highest of those modes, up to three (only the highest of a degenerate set), allowing for a small change in their shape. All keep that one lattice. Each method's own would change its values. There is no dispersion term, spin–orbit coupling, temperature or zero-point expansion of the lattice.", "lab_check": "For modes of heavier atoms, r²SCAN passed a check against 45 measured lines in semiconductors, with none in an oxide. It found no mode for one. Its harmonic values of the rest were 2.0% off on average and 9% at worst, and its changes between defects in one host were 8% off, with the right sign in 269 of the 270 that were over 3%. HSE06 was about 2% off, and PBEsol and RPBE 3 to 4% too low. Over both H and heavier atoms, 45 isotope shifts were 4.6% off. Most of the measured lines were read in abstracts, reviews and tables, and no mode in a gap of the host's bands was among them.", "known_error": "In 95 defects in oxides, nitrides and other crystals with wide gaps, a cell of about twice this size changed local modes by 0.5% on average and 2.6% at most, but for one that relaxed otherwise. A 2×2×2 k-mesh changed those of about 120 defects by 0.2% on average and 3% at most. Harder PAW files at 950 eV changed 115 defects' modes by 0.5% on average and 7% at most. Moving every atom changed three defects' by at most 0.2%. A mode near a band's edge can count as local in one cell and not in another, and one can be missed if it's weakly localised, above all in a gap, or if it lies mostly on a displaced neighbour. Under 1,000 cm⁻¹ HSE06's values, which come from its forces, are now and then rough. ", "definitions": "A local mode here lies outside the perfect crystal's phonon bands (over 1% above their top, or in a gap and 2.5% clear of them), and has at least 30% of its kinetic energy on the light atoms and their neighbours. The defect's other atoms may have modes of their own, which are given apart, and only where they were calculated and lie over 2% above the bands. The point group is that of the atoms within about 3 Å of the defect, to 0.05 Å. Modes that it makes degenerate are given as one, at their mean, since the cell's shape and its k-points can split them, and can lower the point group too. Wavenumbers are harmonic unless they're called anharmonic, and are for each element's commonest isotope. Whether a mode shows in infrared absorption or Raman scattering isn't calculated. A light atom's force constants and own wavenumbers are with every other atom held, along its three principal axes, and aren't lines of a spectrum. Its quartiles are those of the wavenumbers among which its kinetic energy along that axis is shared once all atoms move. Inside the host's bands these are rough, since they rest mostly on the perfect crystal's force constants, and are no sharp lines. A small v is a vacancy.", "notes": ["In the search this charge was stable over less than 0.15 eV of Fermi levels in HSE06 and not stable in r²SCAN, so it may not occur in equilibrium."], "structure_in_r²SCAN": {"shape": "One Mg lies on a 6-fold site of Sc, with 5 O at 2.01 to 2.10 Å and 1 N at 2.21 Å. One N lies 0.75 Å from a 4-fold site of O, with 1 O at 1.41 Å, 1 Mg at 2.21 Å and 2 Sc at 2.30 to 2.32 Å. Those two atoms are 2.21 Å apart. Of the host's other atoms, these have drawn apart: O–Sc from 2.16 to 3.03 Å.", "point_group": "C1", "atoms_Å": {"Mg#1": "0.000 0.000 0.000", "N#2": "2.088 0.494 -0.550", "O#3": "1.992 -0.432 0.503", "O#4": "-0.820 -1.401 1.180", "O#5": "-0.807 1.412 -1.189", "O#6": "-0.460 -1.301 -1.564", "O#7": "-0.464 1.320 1.548", "Sc#8": "3.140 -0.059 -2.518", "Sc#9": "3.159 2.532 -0.266"}, "largest_force_left_eV/Å": 0.006}, "electrons_in_r²SCAN": {"net_spin_μB": 1, "moments_in_the_atoms'_spheres_μB": {"N#2": 0.51, "O#3": 0.18}, "least_gap_within_one_spin_at_the_k_point_eV": 1.16, "energies_of_other_net_spins_above_it_unrelaxed_eV": {"3 μB": 3.15}}, "top_of_the_host's_phonon_bands_in_r²SCAN": "703 cm⁻¹, from the force constants of a perfect cell of 160 sites. Those lack the long-range field of the longest longitudinal optical waves, which may lie higher, or in a gap. Without that field a gap among the optical bands can also close, and a mode in it then isn't listed.", "local_modes": [{"r²SCAN_wavenumber_cm⁻¹": 983, "degeneracy": 1, "lies": "40% above the host's phonon bands", "motion": "It mainly stretches O#3–N#2.", "shares_of_its_kinetic_energy": {"N#2": 0.55, "O#3": 0.44}, "moves_for_a_longest_of_1": {"Mg#1": "-0.04 0.02 -0.02", "N#2": "0.12 0.64 -0.76", "O#3": "0.00 -0.55 0.64"}, "changes_of_bonds_with_those_moves": {"N#2–O#3": 1.84, "Mg#1–N#2": 0.48, "N#2–Sc#8": -0.58, "N#2–Sc#9": -0.55, "Mg#1–O#3": 0.32}, "direction_of_N#2's_move": "8° from a ⟨110⟩ direction", "isotopes_in_r²SCAN": [{"change": "¹⁵N in place of ¹⁴N at N#2", "wavenumber_cm⁻¹": 965, "shift_cm⁻¹": -17.9}, {"change": "¹⁸O in place of ¹⁶O at O#3", "wavenumber_cm⁻¹": 959, "shift_cm⁻¹": -24.4}], "by_method_cm⁻¹": {"r²SCAN": 983, "HSE06": 1074, "PBEsol": 1001, "RPBE": 969}, "methods'_range_as_%_of_their_mean": 10.4}], "light_atoms_in_r²SCAN": [{"atom": "N#2", "neighbours_Å": {"O#3": 1.406, "Mg#1": 2.215, "Sc#8": 2.299, "Sc#9": 2.32}, "principal_axes": [{"axis": "-0.15 -0.63 0.76", "force_constant_eV/Å²": 28.7, "own_wavenumber_cm⁻¹": 746, "quartiles_cm⁻¹": [210, 980, 980]}, {"axis": "-0.97 -0.06 -0.25", "force_constant_eV/Å²": 7.56, "own_wavenumber_cm⁻¹": 383, "quartiles_cm⁻¹": [330, 390, 430]}, {"axis": "-0.20 0.77 0.60", "force_constant_eV/Å²": 5.26, "own_wavenumber_cm⁻¹": 320, "quartiles_cm⁻¹": [230, 310, 380]}]}, {"atom": "Mg#1", "neighbours_Å": {"O#4": 2.007, "O#5": 2.014, "O#6": 2.086, "O#7": 2.087, "O#3": 2.099, "N#2": 2.215}, "principal_axes": [{"axis": "0.01 -0.73 0.69", "force_constant_eV/Å²": 13.6, "own_wavenumber_cm⁻¹": 393, "quartiles_cm⁻¹": [280, 390, 470]}, {"axis": "1.00 0.03 0.02", "force_constant_eV/Å²": 11.9, "own_wavenumber_cm⁻¹": 368, "quartiles_cm⁻¹": [260, 360, 430]}, {"axis": "-0.03 0.68 0.73", "force_constant_eV/Å²": 8.05, "own_wavenumber_cm⁻¹": 302, "quartiles_cm⁻¹": [220, 280, 340]}]}], "bonds_by_method_Å": {"N#2–O#3": {"r²SCAN": 1.406, "HSE06": 1.383, "PBEsol": 1.393, "RPBE": 1.411}, "mean from Mg#1 to O#4, O#5, O#6 and O#7": {"r²SCAN": 2.048, "HSE06": 2.051, "PBEsol": 2.059, "RPBE": 2.052}}, "host_crystal": {"primitive_cell_Å": ["4.9169 4.9169 4.9169", "4.9169 -4.9169 -4.9169", "-4.9169 4.9169 -4.9169"], "supercell_matrices": {"80 sites": [[1, 0, 1], [0, 1, 1], [-1, -1, 0]]}}, "run_times": ["r²SCAN relaxation, force constants and local modes, in VASP, in the small cell (80 atoms): 5,918 s on 16 vCPUs (AMD EPYC).", "HSE06 relaxation and displacements, in VASP, in the small cell (80 atoms): 5,990 s on 32 vCPUs (Intel Xeon).", "PBEsol relaxation and displacements, in VASP, in the small cell (80 atoms): 1,466 s on 16 vCPUs (AMD EPYC).", "RPBE relaxation and displacements, in VASP, in the small cell (80 atoms): 1,480 s on 16 vCPUs (Intel Xeon).", "r²SCAN single point at another spin, in VASP, in the small cell (80 atoms): 353 s on 16 vCPUs (AMD EPYC)."]}